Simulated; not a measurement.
{"formula": "BaAsF5", "space_group": "Pbcm", "property": "phonon spectrum", "method": {"name": "harmonic phonons by finite displacements in r²SCAN", "program": "The DFT code for the forces and phonopy 4.13 for the interpolation, with our own scripts for the force constants and sums", "known_error": "In our tests of r²SCAN on insulators without moments, the highest optical frequency at Γ, without any longitudinal shift, was typically 1.3% from the measured one (91 crystals) and the entropy at 298 K 1.2% (62), with nine in ten within about 6 and 4%, but one soft polar mode was 30% too low."}, "notes": ["The force constants are from frozen waves at 12 distinct wavevectors, on a superlattice that is at least 18 Å across.", "The LO–TO splitting is from Born charges and ε∞ found by perturbation theory with r²SCAN.", "The optical frequencies at Γ are without the shift of the longitudinal modes.", "The sums over the modes are given whether or not the crystal survives to each temperature, and leave out anharmonicity and thermal expansion.", "An instability between the calculated wavevectors could be missed, as could a weak one to a uniform strain.", "The Debye temperature is that of a Debye spectrum with the same mean frequency, and can lie far from the usual one, which rests on the sound waves.", "The dispersion's lines are in the reciprocal axes of the conventional cell, and run from Γ up to the wave that doubles the primitive cell. A point with * is interpolated, which is least sure for the lowest branches, and can make a real mode imaginary. At ζ = 0 the longitudinal modes have their shift for that direction.", "Wavevectors q are in the reciprocal axes of the conventional cell.", "The remaining notes are on the crystal's structure and ground state.", "The gap of a halide in r²SCAN is typically 25 to 35% too narrow, by our tests."], "structure": {"cell": {"a": 4.672, "b": 9.219, "c": 11.017}, "sites": [["Ba", "4c", -0.016, 0.25, 0], ["As", "4d", 0.3785, 0.5636, 0.25], ["F", "4d", 0.1123, 0.7053, 0.25], ["F", "8e", 0.1223, 0.011, 0.6214], ["F", "8e", 0.4678, 0.1877, 0.12]], "relaxed_in": "r²SCAN", "starting_structure": "a guess, made by putting other elements into another crystal's structure, and relaxing or resizing it with learned potentials"}, "values": {"has_imaginary_modes": false, "highest_frequency_cm-1": 597, "optical_frequencies_at_gamma_cm-1": [35, 43, 53, 55, 63, 65, 66, 68, 69, 74, 81, 86, 87, 93, 94, 95, 100, 101, 102, 104, 107, 109, 117, 117, 122, 124, 125, 132, 132, 133, 135, 137, 140, 141, 144, 156, 165, 215, 221, 228, 228, 230, 230, 233, 235, 237, 238, 240, 247, 272, 282, 285, 295, 300, 302, 307, 308, 309, 330, 340, 348, 359, 360, 361, 361, 370, 389, 395, 396, 398, 400, 411, 415, 417, 419, 424, 482, 568, 571, 582, 587], "highest_longitudinal_frequency_at_gamma_cm-1": 597, "frequencies_at_zone_boundary_cm-1": {"q = (0, 1/2, 0)": [22, 22, 40, 40, 54, 54, 59, 59, 69, 69, 72, 72, 72, 72, 85, 85, 93, 93, 98, 98, 101, 101, 106, 106, 108, 108, 120, 120, 128, 128, 132, 132, 136, 136, 138, 138, 149, 149, 163, 163, 223, 223, 226, 226, 232, 232, 234, 234, 237, 237, 238, 238, 280, 280, 298, 298, 302, 302, 318, 318, 328, 328, 352, 352, 360, 360, 365, 365, 393, 393, 398, 398, 401, 401, 418, 418, 419, 419, 444, 444, 578, 578, 587, 587], "q = (1/2, 0, 1/2)": [27, 27, 54, 54, 56, 56, 64, 64, 67, 67, 76, 76, 86, 86, 88, 88, 97, 97, 99, 99, 111, 111, 118, 118, 121, 121, 122, 122, 129, 129, 129, 129, 139, 139, 139, 139, 144, 144, 147, 147, 216, 216, 218, 218, 226, 226, 229, 229, 230, 230, 231, 231, 286, 286, 286, 286, 314, 314, 317, 317, 333, 333, 342, 342, 352, 352, 355, 355, 360, 360, 392, 392, 405, 405, 409, 409, 427, 427, 430, 430, 580, 580, 582, 582], "q = (1/2, 0, 0)": [30, 32, 48, 54, 57, 59, 62, 63, 70, 75, 82, 84, 86, 87, 89, 91, 91, 92, 97, 101, 102, 104, 104, 110, 114, 118, 120, 124, 127, 131, 131, 131, 135, 136, 138, 143, 145, 146, 153, 164, 211, 214, 219, 221, 222, 226, 229, 230, 230, 230, 231, 233, 264, 288, 300, 306, 307, 315, 318, 319, 322, 328, 341, 344, 348, 353, 355, 355, 358, 370, 390, 396, 398, 405, 411, 418, 421, 421, 434, 434, 578, 579, 581, 586], "q = (0, 0, 1/2)": [31, 31, 35, 35, 50, 50, 54, 54, 64, 64, 71, 71, 72, 72, 86, 86, 94, 94, 100, 100, 104, 104, 106, 106, 116, 116, 116, 116, 123, 123, 133, 133, 136, 136, 139, 139, 152, 152, 168, 168, 219, 219, 228, 228, 229, 229, 235, 235, 236, 236, 244, 244, 283, 283, 285, 285, 306, 306, 308, 308, 346, 346, 355, 355, 358, 358, 364, 364, 389, 389, 396, 396, 412, 412, 414, 414, 421, 421, 482, 482, 569, 569, 585, 585], "q = (1/2, 1/2, 0)": [33, 33, 44, 44, 64, 64, 65, 65, 70, 70, 78, 78, 81, 81, 94, 94, 95, 95, 101, 101, 105, 105, 118, 118, 118, 118, 121, 121, 127, 127, 127, 127, 134, 134, 138, 138, 142, 142, 159, 159, 213, 213, 218, 218, 227, 227, 227, 227, 232, 232, 233, 233, 278, 278, 304, 304, 306, 306, 315, 315, 325, 325, 350, 350, 354, 354, 356, 356, 374, 374, 376, 376, 398, 398, 418, 418, 421, 421, 433, 433, 580, 580, 582, 582], "q = (1/2, 1/2, 1/2)": [40, 40, 40, 40, 64, 64, 64, 64, 82, 82, 82, 82, 85, 85, 85, 85, 89, 89, 89, 89, 108, 108, 108, 108, 123, 123, 123, 123, 132, 132, 132, 132, 139, 139, 139, 139, 145, 145, 145, 145, 216, 216, 216, 216, 226, 226, 226, 226, 232, 232, 232, 232, 286, 286, 286, 286, 312, 312, 312, 312, 342, 342, 342, 342, 354, 354, 354, 354, 374, 374, 374, 374, 406, 406, 406, 406, 429, 429, 429, 429, 581, 581, 581, 581], "q = (0, 1/2, 1/2)": [40, 40, 40, 40, 44, 44, 44, 44, 68, 68, 68, 68, 81, 81, 81, 81, 96, 96, 96, 96, 109, 109, 109, 109, 115, 115, 115, 115, 128, 128, 128, 128, 137, 137, 137, 137, 153, 153, 153, 153, 224, 224, 224, 224, 230, 230, 230, 230, 237, 237, 237, 237, 288, 288, 288, 288, 308, 308, 308, 308, 349, 349, 349, 349, 361, 361, 361, 361, 393, 393, 393, 393, 417, 417, 417, 417, 432, 432, 432, 432, 581, 581, 581, 581]}, "dispersion_cm-1": {"(ζ, 0, 0)": {"ζ = 0": [0, 0, 0, 35, 43, 53, 55, 63, 65, 66, 68, 69, 74, 81, 86, 87, 93, 94, 95, 100, 101, 102, 107, 109, 115, 117, 117, 122, 124, 125, 132, 132, 135, 137, 140, 141, 144, 151, 156, 165, 215, 221, 228, 229, 230, 230, 233, 235, 237, 238, 240, 247, 272, 282, 285, 300, 302, 307, 308, 309, 330, 339, 340, 352, 359, 360, 361, 361, 370, 389, 395, 396, 398, 411, 413, 417, 419, 424, 474, 482, 568, 571, 582, 597], "ζ = 1/4": [25, 35, 40, 40, 58, 58, 63, 67, 69, 70, 71, 73, 76, 81, 81, 83, 89, 96, 100, 100, 103, 104, 109, 111, 114, 115, 121, 122, 123, 129, 129, 131, 135, 138, 139, 144, 145, 147, 148, 166, 216, 220, 221, 226, 227, 227, 228, 231, 233, 235, 236, 237, 272, 286, 288, 299, 309, 311, 314, 315, 322, 338, 342, 351, 357, 358, 358, 358, 359, 373, 396, 397, 397, 410, 411, 420, 421, 423, 446, 459, 572, 575, 582, 592], "ζ = 1/2": [30, 32, 48, 54, 57, 59, 62, 63, 70, 75, 82, 84, 86, 87, 89, 91, 91, 92, 97, 101, 102, 104, 104, 110, 114, 118, 120, 124, 127, 131, 131, 131, 135, 136, 138, 143, 145, 146, 153, 164, 211, 214, 219, 221, 222, 226, 229, 230, 230, 230, 231, 233, 264, 288, 300, 306, 307, 315, 318, 319, 322, 328, 341, 344, 348, 353, 355, 355, 358, 370, 390, 396, 398, 405, 411, 418, 421, 421, 434, 434, 578, 579, 581, 586]}, "(0, ζ, 0)": {"ζ = 0": [0, 0, 0, 35, 43, 53, 55, 63, 65, 66, 68, 69, 78, 81, 86, 92, 94, 95, 100, 101, 102, 104, 107, 108, 109, 117, 117, 122, 124, 125, 132, 132, 133, 137, 140, 141, 144, 154, 156, 165, 215, 221, 228, 228, 230, 230, 233, 235, 237, 238, 240, 247, 282, 285, 295, 300, 301, 302, 307, 309, 330, 340, 348, 353, 360, 361, 361, 370, 389, 395, 396, 398, 400, 401, 411, 415, 417, 424, 425, 482, 571, 582, 587, 587], "ζ = 1/4*": [13, 22, 22, 41, 47, 50, 60, 60, 66, 68, 69, 70, 77, 79, 83, 90, 92, 97, 97, 99, 100, 105, 105, 107, 111, 113, 113, 125, 128, 128, 132, 133, 134, 135, 139, 140, 145, 153, 159, 165, 219, 221, 226, 228, 229, 233, 233, 235, 238, 238, 239, 242, 281, 282, 296, 300, 300, 303, 310, 316, 326, 337, 350, 353, 360, 361, 362, 368, 391, 395, 397, 398, 401, 401, 413, 416, 422, 424, 424, 470, 573, 581, 587, 587], "ζ = 1/2": [22, 22, 40, 40, 54, 54, 59, 59, 69, 69, 72, 72, 72, 72, 85, 85, 93, 93, 98, 98, 101, 101, 106, 106, 108, 108, 120, 120, 128, 128, 132, 132, 136, 136, 138, 138, 149, 149, 163, 163, 223, 223, 226, 226, 232, 232, 234, 234, 237, 237, 238, 238, 280, 280, 298, 298, 302, 302, 318, 318, 328, 328, 352, 352, 360, 360, 365, 365, 393, 393, 398, 398, 401, 401, 418, 418, 419, 419, 444, 444, 578, 578, 587, 587]}, "(0, 0, ζ)": {"ζ = 0": [0, 0, 0, 35, 43, 53, 57, 63, 65, 66, 68, 69, 74, 81, 86, 87, 93, 94, 100, 101, 102, 102, 104, 109, 117, 117, 117, 122, 124, 125, 132, 132, 133, 135, 137, 141, 144, 156, 165, 184, 215, 221, 228, 228, 230, 230, 233, 235, 237, 238, 240, 247, 272, 285, 295, 300, 302, 307, 308, 309, 330, 340, 348, 359, 360, 361, 361, 370, 389, 395, 396, 398, 400, 411, 415, 417, 419, 424, 481, 482, 568, 571, 582, 587], "ζ = 1/4*": [18, 18, 24, 44, 45, 53, 54, 60, 61, 65, 66, 66, 79, 87, 87, 88, 91, 95, 97, 98, 103, 106, 107, 108, 109, 111, 115, 122, 122, 124, 132, 132, 135, 137, 142, 147, 151, 152, 157, 179, 216, 220, 228, 228, 229, 229, 234, 235, 237, 238, 242, 246, 275, 283, 292, 295, 303, 307, 307, 308, 335, 346, 349, 359, 359, 359, 362, 368, 389, 392, 396, 397, 406, 412, 415, 416, 420, 423, 481, 482, 568, 570, 583, 586], "ζ = 1/2": [31, 31, 35, 35, 50, 50, 54, 54, 64, 64, 71, 71, 72, 72, 86, 86, 94, 94, 100, 100, 104, 104, 106, 106, 116, 116, 116, 116, 123, 123, 133, 133, 136, 136, 139, 139, 152, 152, 168, 168, 219, 219, 228, 228, 229, 229, 235, 235, 236, 236, 244, 244, 283, 283, 285, 285, 306, 306, 308, 308, 346, 346, 355, 355, 358, 358, 364, 364, 389, 389, 396, 396, 412, 412, 414, 414, 421, 421, 482, 482, 569, 569, 585, 585]}}, "density_of_states": {"bin_width_cm-1": 40, "percent_of_modes": [3, 12, 16, 16, 1, 14, 1, 9, 9, 6, 8, 1, 0, 0, 5]}, "mean_frequency_cm-1": 228, "mean_frequency_by_element_cm-1": {"Ba": 102, "As": 220, "F": 254}, "debye_temperature_of_the_mean_frequency_K": 437, "widest_gap_cm-1": 86, "branch_groups": [{"branches": 40, "range_cm-1": [0, 184], "kinetic_energy_percent": {"F": 56, "Ba": 29, "As": 15}}, {"branches": 12, "range_cm-1": [211, 247], "kinetic_energy_percent": {"F": 95}}, {"branches": 28, "range_cm-1": [264, 482], "kinetic_energy_percent": {"F": 82, "As": 17}}, {"branches": 4, "range_cm-1": [568, 597], "kinetic_energy_percent": {"F": 79, "As": 21}}], "zero_point_energy_meV_per_atom": 42.3, "vibrational_free_energy_meV_per_atom": {"50 K": 42, "100 K": 38, "200 K": 21, "298 K": -6, "600 K": -128, "1000 K": -349}, "vibrational_entropy_J_per_K_mol_atoms": {"50 K": 3.9, "100 K": 10.6, "200 K": 21.9, "298 K": 30.2, "600 K": 46.5, "1000 K": 58.9}, "isochoric_heat_capacity_J_per_K_mol_atoms": {"50 K": 6.7, "100 K": 12.9, "200 K": 19.4, "298 K": 22.0, "600 K": 24.1, "1000 K": 24.6}, "isochoric_specific_heat_at_298_K_J_per_g_K": 0.501, "mean_on_site_force_constant_N_per_m": {"Ba": 105, "As": 318, "F": 95}, "rms_displacement_along_one_axis_at_298_K_Å": {"Ba": 0.105, "As": 0.119, "F": 0.163}, "rms_displacement_along_one_axis_at_0_K_Å": {"Ba": 0.039, "As": 0.044, "F": 0.074}, "rms_displacement_by_axis_at_298_K_Å": {"Ba": {"a": 0.11, "b": 0.108, "c": 0.098}, "As": {"a": 0.127, "b": 0.13, "c": 0.095}, "F": {"a": 0.166, "b": 0.17, "c": 0.152}}}, "ground_state": {"method": "r²SCAN", "program": "dft", "energy_above_hull_meV_per_atom": 0, "magnetic_order": "none"}, "notes_on_the_results": {"notes": ["The zone's boundary is listed only where a wave doubles the cell. The softest mode there has 49% of its kinetic energy on Ba, 30% on F and 21% on As, and moves the atoms mostly along a."]}, "run_times": {"this_property": ["r²SCAN single point (28 atoms, 32 k-points): 36 s on 4 vCPUs (AMD EPYC).", "r²SCAN single point, 150 runs: from 9 s (28 atoms, 32 k-points) to 2.8 min (112 atoms, 8 k-points) on 16 vCPUs, summing to 92 min.", "r²SCAN DFPT permittivity and Born charges with their ground state (28 atoms, 24 k-points, further k-points of its own for the field's response): 23 s on 16 vCPUs (AMD EPYC).", "phonopy, phonon spectrum and thermal properties from given force constants (28 atoms): 6 s on 4 vCPUs (AMD EPYC).", "phonopy, phonon density of states from given force constants (28 atoms): 3 s on 4 vCPUs (AMD EPYC).", "phonopy, phonon dispersion from given force constants (28 atoms): 2 s on 4 vCPUs (AMD EPYC).", "Together these used 25 vCPU-hours."]}}